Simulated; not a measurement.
{"material": "I4₁md TaAs(101) on Ia-3d Y₃Al₅O₁₂(110)", "family": "metals on semiconductors and insulators", "design": {"substrate": "Y3Al5O12", "film": "TaAs", "fit": 1}, "method": "One abrupt interface between two stoichiometric slabs in vacuum, at 0 K, with the film strained to the substrate. Indices are on the axes of each space group's standard setting. Each crystal was relaxed beforehand in r²SCAN+rVV10 in VASP. The learned potential PET-MAD ranked its faces and endings, and with D3 chose the arrangement, and but for magnetic metals and some other magnets set the film's thinning and inner displacements and each slab's far face, which DFT holds as they are. r²SCAN+rVV10 in our DFT code (PAW, 480 eV, dipole correction) relaxed up to 6 Å on each side of the interface, and the same atoms of each slab alone, for up to three pairs of endings. The values are those of the pair with the highest work of separation less the cost of its two cuts, which is the potential's less what the bare slabs gain in DFT. That pair's bare substrate is then looked up in a table, made once beforehand, of the slabs that this library's calculations relaxed for the same cut of that face. The lowest in the same cell and on the same k-mesh is taken, unless one on another mesh, or in a smaller cell that tiles this one, is clearly lower. Any with more paired anions is passed over. The table's slab is run as it stands, in this cell and on this k-mesh, and here it's 0.26 J/m² lower than the search's own. So the work of separation, the substrate's bare levels and the dipole are that slab's. The bare film is the search's own, and may not be its lowest. The field that carries the joined cell's band edges to the interface is still fitted with the search's own slab. Band edges are those of the unstrained bulk crystals in HSE06, plus any spin–orbit shift, lined up by the atoms' potentials in each slab's middle, and followed to the interface along any field there. The spin–orbit shifts of Y₃Al₅O₁₂ are from r²SCAN in VASP.", "check_against_measurements": {"summary": "The barriers were compared with published measurements on 249 pairs, whatever face was measured and with a pair's two barriers related by its measured gap, and were 0.45 eV off for electrons and 0.53 for holes (root mean square), with the largest misses on wide gaps. Their differences between two substrates under one metal beat predicting none, though for electrons only narrowly without the gaps of over 5 eV, but those between two metals on one substrate didn't: they were 0.44 eV off against 0.38, though 70% of those measured at 0.2 eV or more had the right sign. The works were compared with those of 62 pairs, mostly from liquid drops on ceramics or glass and then raised by 28% (the median by which the solid metals' calculated surface energies exceed their liquids' measured surface tensions), and were 0.76 J/m² too high on average, most of all on nitrides, SiC and diamond, and their differences were worse than predicting none (1.04 against 0.54 J/m²). The dipole is unchecked. Where two metals' barriers were calculated to differ by 0.65 eV or more, the measured difference was typically a third of that, so a ranking of metals is the calculation's, and may not hold in real contacts. The 25 electron barriers that were calculated at 0.6 eV or less, with 1.5 eV or more for holes, were 0.5 eV too low on average. About a fifth of the library was added after this comparison: most of its magnets, ordered alloys and semimetals, every crystal of over 24 atoms, and those with Pr, Nd or a noble gas. Eleven electron barriers with those metals, seven of them Cr's, were then 0.77 eV off, or 0.43 without Cr on BN, which was 2.2 eV too low. Three more were stopped unfinished.", "properties": {"electron barrier": {"bar": "missed, with an error in a change of substrate of 0.63 eV, against a bar of 0.40 and 1.31 for predicting no change", "least_change_taken_as_resolved": "0.65 eV"}, "hole barrier": {"bar": "missed, with an error in a change of substrate of 0.80 eV, against a bar of 0.40 and 1.71 for predicting no change", "least_change_taken_as_resolved": "0.8 eV"}}, "failed": {"a barrier's change between two metals on one substrate": "an error of 0.44 eV, against a bar of 0.40 and 0.38 for predicting no change", "work of separation": "an error in a change of 1.04 J/m², against a bar of 0.45 and 0.54 for predicting no change"}}, "known_limit": "Against measurements of liquid metals on crystals with a gap, this method's works of separation did worse than predicting no change. They are those of ideal, clean faces, and can be many times the measured ones, above all on diamond, SiC and nitrides.", "warnings": ["Only those faces of Y₃Al₅O₁₂ that have small cells were tried, so it may have one of lower energy.", "Nothing tests how far the two crystals would react in time, or whether this interface could be grown. Other faces, endings or oxygen contents can give very different values."], "caution": "Some of these results are doubtful; see the notes after them.", "substrate": {"formula": "Y3Al5O12", "space_group": "Ia-3d", "lattice_lengths_A": [11.98, 11.98, 11.98], "face": "(110)", "cells_in_the_ending": 1, "outer_planes_before_relaxing": "O, YAl at 0.4 Å, O₃ at 1.0 Å, Y₂Al₂O₄ at 1.6 Å (the cut goes through a plane of O₄, and leaves it partly filled, with O)", "on_the_relaxed_bare_face": "each element's outermost atom lies at a depth of 0.0 Å for O, 0.6 Å for Y and 0.7 Å for Al", "hse06_gap_eV": 6.25, "r2scan_rvv10_gap_without_spin_orbit_coupling_eV": 5.06, "spin_orbit_coupling_included": true, "bare_ionisation_energy_eV": 7.45, "bare_electron_affinity_eV": 1.2}, "film": {"formula": "TaAs", "space_group": "I4_1md", "lattice_lengths_A": [3.437, 3.437, 11.67], "face": "(101)", "cells_in_the_ending": 1, "outer_planes_before_relaxing": "As, Ta at 0.6 Å, Ta at 1.4 Å, As at 2.5 Å", "on_the_relaxed_bare_face": "each element's outermost atom lies at a depth of 0.0 Å for As and 0.8 Å for Ta", "note": "The lattice lengths are the unstrained crystal's, and the bare levels the strained film's.", "bare_work_function_eV": 4.68}, "fit": "5 cells of TaAs(101) on 1 of Y₃Al₅O₁₂(110), with [1-5-1] along [1-1-1], in 101.5 Å² and 280 atoms; the film is strained by −1.4% and −1.5% in the plane and +1.2% along its normal", "values": {"electron_barrier_eV": 2.23, "hole_barrier_eV": 4.02, "work_of_separation_J_per_m2": 1.73, "shortest_distance_across_A": 1.84, "interface_dipole_eV": 1.25}, "standard_errors": {}, "definitions": {"electron_barrier_eV": "The substrate's conduction edge less the Fermi level.", "hole_barrier_eV": "The Fermi level less the substrate's valence edge.", "work_of_separation_J_per_m2": "The energy to part the interface into two relaxed slabs, with the film still strained.", "shortest_distance_across_A": "The shortest distance between an atom of the substrate and one of the film.", "interface_dipole_eV": "How far joining raises the film's levels against the substrate's, from where a common vacuum level puts them."}, "search": ["the learned potential PET-MAD, with D3's dispersion, relaxed 32 placings of 2 pairs of endings, and has a work of separation of 2.11 J/m² for this one, against its own bare slabs", "Y₃Al₅O₁₂ ends, before relaxing and in one cell of its face, in O, YAl at 0.4 Å, O₃ at 1.0 Å, Y₂Al₂O₄ at 1.6 Å (the cut goes through a plane of O₄, and leaves it partly filled, with O)", "TaAs ends, before relaxing and in one cell of its face, in As, Ta at 0.6 Å, Ta at 1.4 Å, As at 2.5 Å"], "other_endings": ["with TaAs ending in As, As at 0.8 Å, Ta at 1.4 Å, Ta at 2.2 Å, the search's own cells rank 1.03 J/m² behind in the same DFT, and that pair was taken no further"], "bonding": "shortest distance across 1.84 Å (Ta–O, the film's atom first); contacts within 1.17 times their covalent radii and 0.7 Å of both atoms' shortest: Ta–O 3.9 per nm² at 1.84–2.18 Å, As–O 1.0 per nm² at 1.92 Å, As–Al 2.0 per nm² at 2.32–2.43 Å, As–Y 3.0 per nm² at 2.88–2.94 Å, Ta–Al 1.0 per nm² at 2.90 Å, Ta–Y 1.0 per nm² at 3.18 Å", "structure": {"cell_A": [[10.375, 0.0, 0.0], [-3.458, 9.782, 0.0], [0.0, 0.0, 50.4]], "symbols": "O Y Al O O O Y Y Al Al O O O O O O O O Al Al Al Al O O O O O O O O Y Y Al Al O O O O Y Y Al Al O O O O Y Y Al Al O O O O O O O O Al Al Al Al O O O O O O O O Y Y Al Al O O O O Y Y Al Al O O O O Y Y Al Al O O O O O O O O Al Al Al Al O O O O O O O O Y Y Al Al O O O O Y Y Al Al O O O O Y Y Al Al O O O O O O O O Al Al Al Al O O O O O O O O Y Y Al Al O O O O Y Y Al Al O O O O Y Y Al Al O O O O O O O O Al Al Al Al O O O O O O O O Y Y Al Al O O O Y Al O As Ta Ta As As Ta Ta As As Ta Ta As As Ta Ta As As Ta Ta As As Ta Ta As As Ta Ta As As Ta Ta As As Ta Ta As As Ta Ta As As Ta Ta As As Ta Ta As As Ta Ta As As Ta Ta As As Ta Ta As As Ta Ta As As Ta Ta As As Ta Ta As As Ta Ta As As Ta Ta As", "substrate_atoms": 200, "positions_from_the_learned_potential_A": [[2.89, 2.3, 7.63], [6.27, 4.74, 7.98], [4.39, 2.21, 8.39], [6.03, 1.92, 7.73], [2.37, 5.06, 8.4], [-0.4, 4.88, 8.34], [1.13, 3.18, 8.5], [0.95, 6.58, 8.82], [4.17, 7.96, 9.03], [7.53, 1.71, 8.72], [9.15, 1.07, 8.62], [2.61, 8.51, 8.73], [7.46, 6.0, 9.07], [4.8, 3.78, 9.16], [4.73, 6.34, 8.96], [7.62, 3.45, 9.17], [0.26, 8.62, 9.7], [1.24, 1.22, 9.71], [10.16, 0.24, 9.91], [-1.57, 4.86, 9.76], [3.47, 4.93, 9.83], [1.76, 9.61, 9.95], [6.73, 1.01, 10.18], [5.3, 8.72, 10.09], [2.34, 3.56, 10.52], [-0.52, 6.25, 10.58], [-0.54, 3.62, 10.71], [2.37, 6.26, 10.69], [-2.57, 8.49, 10.78], [4.19, 1.4, 10.18], [6.21, 6.73, 10.82], [6.19, 3.14, 10.98], [2.49, 1.82, 10.75], [-0.86, 7.96, 10.85], [4.67, 4.9, 11.39], [7.5, 4.93, 11.42], [2.14, 9.02, 11.64], [9.82, 0.8, 11.63], [0.88, 4.87, 11.93], [7.76, 0.02, 12.06], [2.6, 7.35, 12.04], [9.49, 2.49, 11.99], [4.29, 7.56, 12.44], [7.8, 2.3, 12.46], [-0.49, 8.42, 12.56], [2.28, 1.38, 12.47], [4.28, 0.58, 13.07], [-2.61, 9.16, 12.99], [7.79, 5.51, 13.04], [4.31, 4.3, 13.01], [5.27, 2.79, 13.04], [6.8, 6.98, 13.07], [0.14, 3.12, 13.27], [1.59, 6.66, 13.27], [-0.89, 5.78, 13.41], [2.62, 4.0, 13.41], [5.65, 9.19, 13.93], [6.45, 0.59, 13.93], [6.92, 2.45, 14.1], [1.73, 2.45, 14.1], [5.19, 7.34, 14.1], [-0.0, 7.34, 14.1], [4.72, 5.48, 14.27], [7.38, 4.3, 14.27], [0.89, 8.89, 14.79], [0.84, 0.89, 14.79], [3.32, 1.77, 14.93], [-1.59, 8.01, 14.93], [8.51, 2.06, 15.1], [3.6, 7.72, 15.1], [-0.86, 4.28, 15.16], [2.59, 5.5, 15.16], [2.59, 9.17, 15.16], [9.51, 0.61, 15.16], [0.47, 6.26, 15.62], [1.26, 3.52, 15.62], [6.08, 7.16, 15.79], [6.02, 2.62, 15.79], [2.59, -0.0, 16.22], [6.05, 4.89, 16.22], [7.78, 7.34, 16.22], [4.32, 2.45, 16.22], [8.18, 5.67, 16.65], [3.92, 4.11, 16.65], [9.21, 0.08, 16.82], [2.9, 9.7, 16.82], [4.32, 7.95, 17.28], [7.78, 1.83, 17.28], [0.86, 3.06, 17.28], [0.86, 6.72, 17.28], [2.57, 6.26, 17.34], [-0.84, 3.52, 17.34], [4.02, 1.28, 17.5], [-2.29, 8.51, 17.5], [1.17, 1.36, 17.65], [0.56, 8.42, 17.65], [7.05, 3.83, 18.17], [5.05, 5.95, 18.17], [3.46, 4.89, 18.34], [5.19, -0.0, 18.34], [0.0, 0.0, 18.34], [-1.73, 4.89, 18.34], [-0.14, 5.95, 18.5], [1.87, 3.83, 18.5], [5.75, 8.42, 19.03], [6.35, 1.36, 19.03], [2.9, 8.51, 19.17], [9.21, 1.28, 19.17], [4.35, 3.52, 19.34], [7.75, 6.26, 19.34], [2.59, 1.83, 19.4], [-0.86, 7.95, 19.4], [6.05, 6.72, 19.4], [6.05, 3.06, 19.4], [-2.29, 9.7, 19.86], [4.02, 0.08, 19.86], [-1.26, 4.11, 20.03], [2.99, 5.67, 20.03], [4.32, 9.78, 20.45], [0.86, 4.89, 20.45], [-0.86, 2.45, 20.45], [2.59, 7.34, 20.45], [0.84, 2.62, 20.88], [0.89, 7.16, 20.88], [6.45, 3.52, 21.05], [5.65, 6.26, 21.05], [7.78, 5.5, 21.51], [4.32, 4.28, 21.51], [4.32, 0.61, 21.51], [-2.59, 9.17, 21.51], [-1.59, 7.72, 21.57], [3.32, 2.06, 21.57], [3.6, 8.01, 21.74], [8.51, 1.77, 21.74], [6.02, 0.89, 21.88], [6.08, 8.89, 21.88], [2.2, 4.3, 22.4], [-0.47, 5.48, 22.4], [-0.0, 7.34, 22.57], [5.19, 7.34, 22.57], [1.73, 2.45, 22.57], [6.92, 2.45, 22.57], [1.26, 0.59, 22.74], [0.47, 9.19, 22.74], [7.81, 3.99, 23.26], [4.29, 5.77, 23.31], [6.78, 6.66, 23.38], [5.33, 3.12, 23.4], [1.59, 6.96, 23.59], [0.13, 2.8, 23.59], [2.61, 9.13, 23.6], [9.52, 0.61, 23.64], [-0.86, 4.26, 23.6], [2.58, 5.5, 23.69], [7.4, 1.34, 24.06], [4.69, 8.34, 24.14], [2.63, 2.3, 24.25], [-0.88, 7.55, 24.27], [6.06, 4.87, 24.68], [2.57, 0.02, 24.64], [4.32, 2.47, 24.68], [-2.59, 7.33, 24.65], [4.71, 0.77, 24.98], [-3.0, 9.01, 25.04], [2.3, 5.1, 25.42], [-0.54, 4.88, 25.19], [0.96, 3.16, 25.77], [0.76, 6.76, 25.79], [4.29, 7.86, 25.8], [7.78, 1.83, 25.7], [9.46, 1.31, 25.9], [2.59, 8.35, 25.91], [7.46, 6.13, 25.9], [4.65, 3.65, 25.97], [4.6, 6.22, 26.38], [7.44, 3.5, 26.08], [0.16, 8.77, 26.75], [1.62, 1.04, 26.63], [-3.34, 9.71, 26.77], [-1.64, 4.93, 26.75], [3.45, 4.84, 27.02], [5.1, 0.06, 26.62], [6.74, 0.94, 26.83], [5.38, 8.68, 26.93], [2.43, 3.42, 27.43], [-0.67, 6.34, 27.37], [-0.51, 3.63, 27.33], [2.32, 6.0, 28.34], [-2.55, 8.35, 27.67], [4.43, 1.39, 27.63], [6.33, 6.76, 27.82], [5.98, 3.0, 27.81], [2.75, 1.76, 27.81], [-0.88, 7.95, 28.05], [4.66, 4.59, 28.61], [7.5, 4.94, 28.24], [10.0, 0.72, 28.59], [4.35, 9.77, 28.55], [-0.84, 2.43, 28.44], [7.82, 2.22, 28.84], [7.89, 5.75, 42.77], [1.84, 0.11, 41.45], [6.75, 7.06, 40.78], [-1.13, 7.65, 40.22], [7.38, 5.02, 39.29], [-2.28, 8.96, 38.22], [6.23, 6.32, 37.39], [-1.69, 6.86, 36.82], [6.82, 4.22, 36.01], [-2.83, 8.17, 34.89], [5.64, 5.53, 34.07], [8.11, 6.08, 33.48], [-2.07, 9.28, 32.65], [6.95, 7.37, 31.51], [-0.42, 8.52, 30.8], [7.51, 5.13, 30.18], [0.28, 3.8, 42.77], [1.15, 7.94, 41.45], [-0.86, 5.1, 40.78], [1.63, 5.69, 40.22], [-0.23, 3.06, 39.29], [0.49, 7.01, 38.22], [-1.38, 4.37, 37.39], [1.07, 4.9, 36.82], [-0.79, 2.26, 36.01], [-0.07, 6.22, 34.87], [8.43, 3.58, 34.07], [0.53, 4.13, 33.48], [0.81, 7.3, 32.66], [-0.66, 5.49, 31.55], [2.2, 6.38, 30.12], [-0.01, 3.32, 30.43], [3.05, 1.84, 42.77], [3.92, 5.98, 41.45], [1.91, 3.15, 40.78], [4.4, 3.73, 40.22], [2.54, 1.1, 39.29], [3.25, 5.05, 38.22], [1.39, 2.41, 37.39], [3.84, 2.95, 36.82], [1.98, 0.31, 36.01], [2.71, 4.26, 34.86], [0.85, 1.62, 34.1], [3.3, 2.13, 33.49], [3.46, 5.47, 32.63], [2.23, 3.47, 31.57], [4.86, 4.64, 30.56], [2.6, 1.24, 30.16], [5.12, 7.71, 42.77], [9.45, 2.07, 41.45], [3.98, 9.01, 40.78], [6.48, 9.6, 40.22], [4.61, 6.97, 39.29], [8.79, 1.14, 38.22], [3.46, 8.28, 37.39], [5.92, 8.81, 36.82], [4.05, 6.18, 36.01], [8.22, 0.34, 34.92], [2.91, 7.49, 34.12], [5.37, 8.02, 33.5], [9.05, 1.44, 32.76], [4.2, 9.37, 31.65], [0.07, 0.67, 30.73], [4.72, 7.32, 30.16], [2.35, 9.67, 42.77], [6.69, 4.03, 41.45], [4.67, 1.19, 40.78], [7.17, 1.78, 40.22], [1.85, 8.93, 39.29], [6.02, 3.09, 38.22], [4.15, 0.45, 37.39], [6.61, 0.99, 36.82], [1.28, 8.13, 36.01], [5.46, 2.31, 34.9], [0.12, 9.41, 34.05], [6.02, 0.2, 33.52], [6.19, 3.45, 32.66], [4.91, 1.48, 31.52], [7.8, 2.6, 30.87], [2.01, 9.1, 30.05]], "relaxed_positions_A": [[2.89, 2.3, 7.63], [6.27, 4.74, 7.98], [4.39, 2.21, 8.39], [6.03, 1.92, 7.73], [2.37, 5.06, 8.4], [-0.4, 4.88, 8.34], [1.13, 3.18, 8.5], [0.95, 6.58, 8.82], [4.17, 7.96, 9.03], [7.53, 1.71, 8.72], [9.15, 1.07, 8.62], [2.61, 8.51, 8.73], [7.46, 6.0, 9.07], [4.8, 3.78, 9.16], [4.73, 6.34, 8.96], [7.62, 3.45, 9.17], [0.26, 8.62, 9.7], [1.24, 1.22, 9.71], [10.16, 0.24, 9.91], [-1.57, 4.86, 9.76], [3.47, 4.93, 9.83], [1.76, 9.61, 9.95], [6.73, 1.01, 10.18], [5.3, 8.72, 10.09], [2.34, 3.56, 10.52], [-0.52, 6.25, 10.58], [-0.54, 3.62, 10.71], [2.37, 6.26, 10.69], [-2.57, 8.49, 10.78], [4.19, 1.4, 10.18], [6.21, 6.73, 10.82], [6.19, 3.14, 10.98], [2.49, 1.82, 10.75], [-0.86, 7.96, 10.85], [4.67, 4.9, 11.39], [7.5, 4.93, 11.42], [2.14, 9.02, 11.64], [9.82, 0.8, 11.63], [0.88, 4.87, 11.93], [7.76, 0.02, 12.06], [2.6, 7.35, 12.04], [9.49, 2.49, 11.99], [4.29, 7.56, 12.44], [7.8, 2.3, 12.46], [-0.49, 8.42, 12.56], [2.28, 1.38, 12.47], [4.28, 0.58, 13.07], [-2.61, 9.16, 12.99], [7.79, 5.51, 13.04], [4.31, 4.3, 13.01], [5.27, 2.79, 13.04], [6.8, 6.98, 13.07], [0.14, 3.12, 13.27], [1.59, 6.66, 13.27], [-0.89, 5.78, 13.41], [2.62, 4.0, 13.41], [5.65, 9.19, 13.93], [6.45, 0.59, 13.93], [6.92, 2.45, 14.1], [1.73, 2.45, 14.1], [5.19, 7.34, 14.1], [0.0, 7.34, 14.1], [4.72, 5.48, 14.27], [7.38, 4.3, 14.27], [0.89, 8.89, 14.79], [0.84, 0.89, 14.79], [3.32, 1.77, 14.93], [-1.59, 8.01, 14.93], [8.51, 2.06, 15.1], [3.6, 7.72, 15.1], [-0.86, 4.28, 15.16], [2.59, 5.5, 15.16], [2.59, 9.17, 15.16], [9.51, 0.61, 15.16], [0.47, 6.26, 15.62], [1.26, 3.52, 15.62], [6.08, 7.16, 15.79], [6.02, 2.62, 15.79], [2.59, 0.0, 16.22], [6.05, 4.89, 16.22], [7.78, 7.34, 16.22], [4.32, 2.45, 16.22], [8.18, 5.67, 16.65], [3.92, 4.11, 16.65], [9.21, 0.08, 16.82], [2.9, 9.7, 16.82], [4.32, 7.95, 17.28], [7.78, 1.83, 17.28], [0.86, 3.06, 17.28], [0.86, 6.72, 17.28], [2.57, 6.26, 17.34], [-0.84, 3.52, 17.34], [4.02, 1.28, 17.5], [-2.29, 8.51, 17.5], [1.17, 1.36, 17.65], [0.56, 8.42, 17.65], [7.05, 3.83, 18.17], [5.05, 5.95, 18.17], [3.46, 4.89, 18.34], [5.19, 0.0, 18.34], [0.0, 0.0, 18.34], [-1.73, 4.89, 18.34], [-0.14, 5.95, 18.5], [1.87, 3.83, 18.5], [5.75, 8.42, 19.03], [6.35, 1.36, 19.03], [2.9, 8.51, 19.17], [9.21, 1.28, 19.17], [4.35, 3.52, 19.34], [7.75, 6.26, 19.34], [2.59, 1.83, 19.4], [-0.86, 7.95, 19.4], [6.05, 6.72, 19.4], [6.05, 3.06, 19.4], [-2.29, 9.7, 19.86], [4.02, 0.08, 19.86], [-1.26, 4.11, 20.03], [2.99, 5.67, 20.03], [4.32, 9.78, 20.45], [0.86, 4.89, 20.45], [-0.86, 2.45, 20.45], [2.59, 7.34, 20.45], [0.84, 2.62, 20.88], [0.89, 7.16, 20.88], [6.45, 3.52, 21.05], [5.65, 6.26, 21.05], [7.78, 5.5, 21.51], [4.32, 4.28, 21.51], [4.32, 0.61, 21.51], [-2.59, 9.17, 21.51], [-1.59, 7.72, 21.57], [3.32, 2.06, 21.57], [3.6, 8.01, 21.74], [8.51, 1.77, 21.74], [6.02, 0.89, 21.88], [6.08, 8.89, 21.88], [2.2, 4.3, 22.4], [-0.47, 5.48, 22.4], [0.0, 7.34, 22.57], [5.19, 7.34, 22.57], [1.73, 2.45, 22.57], [6.92, 2.45, 22.57], [1.26, 0.59, 22.74], [0.47, 9.19, 22.74], [7.81, 3.99, 23.25], [4.29, 5.78, 23.29], [6.79, 6.66, 23.38], [5.33, 3.12, 23.39], [1.59, 6.96, 23.58], [0.14, 2.8, 23.59], [2.6, 9.14, 23.61], [9.52, 0.61, 23.66], [-0.85, 4.26, 23.6], [2.59, 5.51, 23.69], [7.41, 1.35, 24.07], [4.7, 8.35, 24.13], [2.64, 2.3, 24.25], [-0.88, 7.55, 24.26], [6.06, 4.88, 24.69], [2.57, 0.02, 24.65], [4.33, 2.48, 24.68], [-2.58, 7.33, 24.66], [4.72, 0.77, 24.98], [-2.98, 9.01, 25.06], [2.32, 5.1, 25.42], [-0.52, 4.89, 25.18], [0.99, 3.17, 25.77], [0.77, 6.75, 25.8], [4.31, 7.86, 25.79], [7.78, 1.84, 25.71], [9.45, 1.3, 25.92], [2.61, 8.36, 25.92], [7.47, 6.13, 25.9], [4.66, 3.65, 25.97], [4.62, 6.22, 26.35], [7.45, 3.51, 26.09], [0.17, 8.77, 26.73], [1.62, 1.05, 26.64], [-3.33, 9.71, 26.79], [-1.63, 4.92, 26.75], [3.47, 4.87, 27.05], [5.1, 0.07, 26.61], [6.74, 0.94, 26.83], [5.4, 8.67, 26.93], [2.46, 3.43, 27.43], [-0.65, 6.33, 27.37], [-0.49, 3.63, 27.31], [2.35, 6.02, 28.34], [-2.53, 8.34, 27.69], [4.42, 1.39, 27.63], [6.34, 6.73, 27.81], [5.96, 3.01, 27.83], [2.76, 1.77, 27.81], [-0.85, 7.94, 28.04], [4.71, 4.67, 28.59], [7.54, 4.94, 28.26], [10.01, 0.72, 28.6], [4.35, 9.75, 28.51], [-0.84, 2.42, 28.41], [7.83, 2.22, 28.82], [7.81, 5.71, 42.78], [1.77, 0.07, 41.45], [6.67, 7.02, 40.79], [-1.21, 7.6, 40.23], [7.3, 4.98, 39.3], [-2.36, 8.92, 38.23], [6.15, 6.28, 37.4], [-1.77, 6.82, 36.83], [6.74, 4.18, 36.02], [-2.91, 8.14, 34.89], [5.57, 5.49, 34.06], [8.03, 6.03, 33.51], [-2.16, 9.25, 32.67], [6.92, 7.31, 31.54], [-0.48, 8.58, 30.85], [7.45, 5.09, 30.18], [0.2, 3.76, 42.78], [1.08, 7.9, 41.45], [-0.94, 5.06, 40.79], [1.56, 5.65, 40.23], [-0.3, 3.02, 39.3], [0.41, 6.97, 38.23], [-1.46, 4.33, 37.4], [1.0, 4.86, 36.83], [-0.87, 2.22, 36.02], [-0.13, 6.19, 34.86], [8.35, 3.54, 34.07], [0.45, 4.08, 33.48], [0.75, 7.26, 32.6], [-0.77, 5.45, 31.58], [2.25, 6.43, 30.12], [-0.05, 3.36, 30.39], [2.97, 1.8, 42.78], [3.84, 5.94, 41.45], [1.83, 3.1, 40.79], [4.32, 3.69, 40.23], [2.46, 1.06, 39.3], [3.18, 5.01, 38.23], [1.31, 2.37, 37.4], [3.76, 2.9, 36.83], [1.9, 0.27, 36.02], [2.63, 4.23, 34.85], [0.77, 1.58, 34.09], [3.22, 2.1, 33.49], [3.38, 5.43, 32.58], [2.14, 3.42, 31.57], [4.87, 4.68, 30.59], [2.57, 1.25, 30.18], [5.04, 7.67, 42.78], [9.38, 2.03, 41.45], [3.9, 8.97, 40.79], [6.4, 9.56, 40.23], [4.54, 6.93, 39.3], [8.71, 1.1, 38.23], [3.39, 8.24, 37.4], [5.84, 8.77, 36.83], [3.97, 6.14, 36.02], [8.15, 0.31, 34.9], [2.83, 7.44, 34.11], [5.29, 7.98, 33.5], [8.98, 1.42, 32.72], [4.12, 9.35, 31.66], [0.06, 0.69, 30.73], [4.73, 7.35, 30.17], [2.28, 9.62, 42.78], [6.61, 3.99, 41.45], [4.6, 1.15, 40.79], [7.09, 1.74, 40.23], [1.77, 8.89, 39.3], [5.94, 3.05, 38.23], [4.08, 0.41, 37.4], [6.53, 0.95, 36.83], [1.21, 8.09, 36.02], [5.39, 2.28, 34.89], [0.04, 9.36, 34.05], [5.95, 0.16, 33.53], [6.12, 3.41, 32.63], [4.85, 1.42, 31.54], [7.73, 2.55, 30.84], [1.98, 9.1, 30.02]], "largest_force_eV_per_A": 0.075}, "notes_on_the_results": {"warnings": ["Y₃Al₅O₁₂'s bare levels, and so the dipole, are those of its partly filled plane, and may be far from a real surface's. So may the line-up, where the crystals hardly bond.", "TaAs has few states at its Fermi level, which its faces, strain or doping can therefore move, and it's calculated without spin–orbit coupling.", "Alone, the slab of Y₃Al₅O₁₂ has rearranged, moving an atom of O by 2.8 Å. Its bare levels are that slab's, and the work is measured against it.", "The method joins the film to the table's slab again only where under 0.5 J/m² of work is left, so this joined cell is the search's own, and may not be the lowest. A lower one would have a higher work, and could have another line-up and dipole.", "The comparison with measurements had each search's own bare slabs and joined cell, so it doesn't test a work that is found this way."]}, "run_times": ["structure search with the learned potential PET-MAD and D3 (280 atoms): 1,153 s on 16 vCPUs (AMD EPYC).", "r²SCAN+rVV10 potentials and edges of a bulk crystal in our DFT code (80 atoms): 13 s on 16 vCPUs (AMD EPYC).", "HSE06 band edges of a bulk crystal in our DFT code (80 atoms): 28 s on 60 vCPUs (AMD EPYC).", "r²SCAN+rVV10 relaxation of a slab in our DFT code, 5 runs (80 to 280 atoms): 116 to 1,697 s each on 16 vCPUs (AMD EPYC, Intel Xeon).", "r²SCAN+rVV10 single point of a slab in our DFT code, 2 runs (280 atoms): 597 to 901 s each on 60 vCPUs (Intel Xeon).", "r²SCAN+rVV10 single point of a slab in our DFT code, 3 runs (80 to 200 atoms): 168 to 379 s each on 16 vCPUs (Intel Xeon).", "r²SCAN+rVV10 single point of the table's slab in our DFT code (200 atoms): 424 s on 16 vCPUs (Intel Xeon).", "HSE06 band edges of Y₃Al₅O₁₂, at listed points and over the zone, in our DFT code (80 atoms): 61 s on 16 vCPUs (AMD EPYC)."]}